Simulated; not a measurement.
{"reaction": "MoOCl3I + HI → MoOCl2I2 + HCl", "what": "Protolysis in the gas: the I of HI takes the place of Cl on Mo, and that leaves with its H.", "about": "One reaction of two uncharged molecules in the gas. The first is a precursor for atomic layer or chemical vapour deposition, a fragment of one or the product of its earlier exchanges, and the other a co-reactant, etchant, by-product or radical that it may meet. Such reactions run where doses overlap, and are only analogues of those on a surface. The reaction was listed by rule, so the same pair may react faster in another way, and its molecules may never have been made. Each is taken as a monomer, though some, such as BH3 and many of Al's, dimerise. Formulas show which atoms are joined, and no multiple bonds.", "method": {"program": "PySCF 2.15.1, in Gaussian basis sets with density fitting. Elements beyond Kr have scalar-relativistic core potentials, and lighter ones no relativity.", "search": "The learned potential OrbMol-v2 searched each molecule's shapes, conformers and spins. It sought the path from random guesses with the bonds half made, and by drawing the free molecules together, and followed each saddle down on both sides. Isomers of one complex are taken to interconvert freely.", "structures": "The lowest few forms of each molecule and the lowest path's saddles were relaxed in ωB97X-D3(BJ), in def2-TZVP with def2-SVP on C and H. So were that path's intermediates, and the reactants' complex and the deepest one where the potential binds them by over 34 kJ/mol, in one whole spin. That functional also gave the harmonic vibrations (by finite differences), the dipoles, the Mayer bond orders and the Hirshfeld charges, whose free atoms are spherical, spin-restricted Hartree–Fock ones.", "energies": "Single points on those structures in def2-TZVPD, with no counterpoise correction. ωB97M-V is the main method, and each molecule has the spin that is lowest in it. Open shells are unrestricted, and so is a singlet saddle, pair's complex or molecule with a partly filled d shell, where ωB97X-D3(BJ) finds that lower. Those states were tested for stability only in that functional, from which the others start. The d⁰ molecules of Cr, Ru and Os were tested too, unless a doubt says otherwise, but are taken as open shells only where all four functionals prefer that by 8 kJ/mol or more, since exact exchange favours it. Other singlet molecules are restricted and untested. r²SCAN has no exact exchange, and usually puts barriers too low. Spin–orbit coupling is left out, but for the levels of free O, OH and halogen atoms, which are from separate first-order PBE0 runs in our DFT code.", "CCSD(T)": "On restricted Hartree–Fock orbitals with a frozen core, in def2-TZVPP, plus MP2's change on going to def2-QZVPP. It isn't extrapolated to a complete basis. Transition metals' outer s and p shells, and the d shells of Ga to Br and In to I, are correlated in these valence bases with no counterpoise correction, which overbinds their saddles and complexes (by up to 26 kJ/mol, or 39%, in a few tests in MP2).", "thermal_terms": "Ideal gases at 1 bar, of rigid rotors with unscaled harmonic vibrations, each in one conformer. The entropy of modes under about 100 cm⁻¹ is damped by Grimme's formula. All the methods share these terms.", "rates": "Transition-state theory from the free reactants over each saddle, with Eckart's tunnelling. That is in series with their meeting, as hard spheres 5 Å across, and with the products' parting, by detailed balance with such a meeting (or for a single product, with its falling apart at kT/h). They're forward rates, in the limit of high pressure, with any complex in a steady state. An error of 10 kJ/mol changes one eightfold at 300 °C. The shared entropies' error can be tenfold too, and isn't in the spread."}, "known_errors": ["Against measurements on small molecules, ωB97M-V missed three of our five marks. Its reaction enthalpies are off by 7 kJ/mol on average (8%) in 27 cases with no transition metal, which passed, and by 20 (24%) in 14 with one, which missed. Its 16 rates of abstraction are off threefold on average, which passed. Its 12 other rates are off twentyfold, and their changes between like cases by 106%, which missed. The worst are its only two of transition metals: Ti(NMe2)4 with NH3 is ten million times too slow, for no known reason, and Fe(CO)4 with H2, which changes spin, 20,000 times too fast. Its 20 activation energies are off by 7 kJ/mol (42%), which missed. In that order CCSD(T), which lacks that Ti case, is off by 6%, 16%, elevenfold, eightfold and 21%. Four more cases have no calculated rate. Nearly all the rates are of silanes and germanes, and none is of Mo, W, Ru, Rh or Ir, nor of an exchange between centres, a silylation, an addition to an oxo or a transfer of O.", "In 47 random cases with a rate, most of them small, a separate search from other random starts gave one over ten times higher in 1 (2%), by 300,000 times, and over ten times lower in 2.", "DFT refines only the potential's lowest saddle for a stage, unless that fails. "], "molecules": {"MoOCl3I": {"spin": "singlet", "reacting_bonds": ["Mo–Cl 2.27 Å, order 1.07"], "charges_e": ["Mo +0.76"], "dipole_D": 0.33, "symmetry_number": 1}, "HI": {"spin": "singlet", "reacting_bonds": ["H–I 1.61 Å, order 0.99"], "dipole_D": 0.51, "symmetry_number": 1}, "MoOCl2I2": {"spin": "singlet", "reacting_bonds": ["Mo–I 2.63 Å, order 1.18"], "charges_e": ["Mo +0.71"], "dipole_D": 0.3, "symmetry_number": 1}, "HCl": {"spin": "singlet", "reacting_bonds": ["H–Cl 1.28 Å, order 0.99"], "dipole_D": 1.26, "symmetry_number": 1}}, "reaction_enthalpy_at_298_K_kJ_mol": {"ωB97M-V": 1.5, "PW6B95-D3(BJ)": -4.9, "PBE0-D3(BJ)": -4.0, "r²SCAN-D4": 4.6, "CCSD(T)": -8.0, "range": "12.6 kJ/mol, of values near zero", "signs": "differ"}, "of_which_zero_point_kJ_mol": 1.3, "reaction_entropy_at_298_K_J_mol_K": 3.4, "ωB97M-V_reaction_free_energy_at_1_bar_kJ_mol": {"100 °C": 0.5, "200 °C": 0.7, "300 °C": 0.9, "400 °C": 1.2}, "paths": [{"whole_spin": "singlet", "tries": 192, "path": "The lowest found. A lower one may exist.", "stages": [{"saddle_between": "the reactants' complex and the products' complex, by descents in DFT", "imaginary_mode_cm-1": "343i", "enthalpy_over_the_free_reactants_at_298_K_kJ_mol": {"ωB97M-V": 51.5, "PW6B95-D3(BJ)": 36.0, "PBE0-D3(BJ)": 34.4, "r²SCAN-D4": 37.0, "CCSD(T)": 35.1, "range": "17.1 kJ/mol, 44% of their mean size", "signs": "agree"}, "of_which_zero_point_kJ_mol": 0.1, "entropy_at_298_K_J_mol_K": -159.4, "parting": ["Mo–Cl 2.54 Å, order 0.72", "H–I 1.70 Å, order 0.73"], "forming": ["Mo–I 2.98 Å, order 0.57", "H–Cl 1.88 Å, order 0.20"], "charge_on_the_first_reactants_atoms_e": -0.11, "structure_Å": "Mo 0.00 0.00 0.00; Cl 0.89 -1.76 -1.61; Cl 0.27 -1.68 1.50; Cl -0.62 1.01 -1.93; I 2.27 1.11 0.28; O -0.98 0.90 0.96; I -2.37 -1.66 -0.69; H -0.94 -2.16 -1.45"}]}], "rates": {"°C": [100, 200, 300, 400], "log10_rate_constant_cm3_per_molecule_and_s": {"ωB97M-V": [-21.9, -20.3, -19.1, -18.3], "PW6B95-D3(BJ)": [-19.8, -18.6, -17.7, -17.1], "PBE0-D3(BJ)": [-19.6, -18.4, -17.6, -17.0], "r²SCAN-D4": [-19.9, -18.7, -17.8, -17.2], "CCSD(T)": [-19.7, -18.5, -17.6, -17.1], "range": [2.3, 1.9, 1.5, 1.3]}, "ωB97M-V_log10_chance_per_collision": [-12.3, -10.7, -9.6, -8.8], "ωB97M-V_limited_at_300_°C_by": "a saddle", "ωB97M-V_tunnelling_factor_at_the_highest_saddle": [1.1, 1.1, 1.0, 1.0]}, "run_times": ["search over shapes, conformers and spins, with the learned potential OrbMol-v2, 4 runs (2 to 6 atoms): 7 to 37 s each on 4 vCPUs (AMD EPYC, Intel Xeon).", "ωB97X-D3(BJ) relaxations and vibrations, and single points in four functionals, in PySCF, 2 runs (6 atoms): 563 to 976 s each on 8 vCPUs (AMD EPYC).", "ωB97X-D3(BJ) relaxations and vibrations, and single points in four functionals, in PySCF, 2 runs (2 atoms): 8 to 11 s each on 4 vCPUs (AMD EPYC).", "search for a reaction's path, with the learned potential OrbMol-v2, 2 runs (8 atoms): 221 to 280 s each on 16 vCPUs (AMD EPYC).", "ωB97X-D3(BJ) saddle search and vibrations, and single points in four functionals, in PySCF (8 atoms): 3,023 s on 8 vCPUs (AMD EPYC).", "CCSD(T) in a triple-zeta basis, and MP2 in that and a quadruple-zeta one, in PySCF, 3 runs (6 to 8 atoms): 935 to 3,915 s each on 16 vCPUs (AMD EPYC, Intel Xeon).", "CCSD(T) in a triple-zeta basis, and MP2 in that and a quadruple-zeta one, in PySCF, 2 runs (2 atoms): 4 to 5 s each on 4 vCPUs (AMD EPYC)."]}